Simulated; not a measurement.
{"formula": "AcBeH5", "space_group": "R-3c", "property": "band gap", "method": {"name": "HSE06, without phonons or spin–orbit coupling, but for the values that name the coupling", "program": "dft", "known_error": "In our tests on 150 semiconductors to which it gave 1 to 4 eV, HSE06 missed the measured gap by 0.3 eV on average, and was up to about 1 eV too narrow in ionic ones."}, "notes": ["HSE06's band edges were sought on its k-mesh, at points where the ground state's bands lie at or near their edges, and where its own levels pointed to a narrower gap. So a place that symmetry doesn't fix is usually taken from those bands, and is only rough.", "The change that spin–orbit coupling makes to the gap is from HSE06 made self-consistent with it.", "Coordinates of k are in the reciprocal axes of the conventional cell."], "values": {"band_gap_eV": 3.05, "gap_type": "indirect", "valence_top_at": "zone-boundary point k = (0, 0.5, 1)", "conduction_bottom_at": "near k = (0.11, 0.01, 0.14)", "least_direct_gap_eV": 3.72, "least_direct_gap_at": "near k = (0.14, 0.01, 0.22)", "band_gap_with_spin_orbit_eV": 3.03, "least_direct_gap_with_spin_orbit_eV": 3.72}, "structure": {"cell": {"a": 4.435, "c": 24.276}, "sites": [["Ac", "6b", 0, 0, 0], ["Be", "6a", 0, 0, 0.25], ["H", "12c", 0, 0, 0.1801], ["H", "18e", 0.3238, 0, 0.25]], "relaxed_in": "r²SCAN", "starting_structure": "a guess, made by putting other elements into another crystal's structure, and relaxing or resizing it with learned potentials"}, "ground_state": {"method": "r²SCAN", "program": "dft", "energy_above_hull_meV_per_atom": 0, "band_gap_eV": 2.64, "band_gap_with_spin_orbit_eV": 2.61, "magnetic_order": "none"}, "run_times": {"this_property": ["HSE06 single point with band energies, 2 runs (14 atoms, bands at 2 k-points): 11 s (32 k-points) and 15 s (64 k-points) on 16 vCPUs (AMD EPYC).", "HSE06+SOC single point with band energies (14 atoms, 32 k-points, bands at 2 k-points): 5.1 min on 16 vCPUs (Intel Xeon).", "Together these used 89 vCPU-minutes."]}}